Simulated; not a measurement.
{"property": "nucleation of a metal on a surface: a small cluster, flat against heaped", "metal": "Sn", "atoms": 3, "substrate": "monolayer MoTe₂", "series": ["Sn clusters on monolayer MoTe₂, by the number of atoms", "Clusters of 3 atoms on monolayer MoTe₂, by the metal", "Clusters of 3 Sn atoms, by the substrate"], "slab": "It's one free-standing layer. Its cell has 48 atoms.", "method": "Plane-wave PAW DFT, with a dipole correction, a 2×2 k-mesh and 0.03 eV of Gaussian smearing, from which the energies are extrapolated to none. r²SCAN+rVV10 (cutoff 450 eV) chose the structures. PBEsol (420 eV) and rev-vdW-DF2 (420 eV) relaxed those again wherever they give a value, with no wider search. Each of these has its own lattice constant. In the DFT code each final energy had a search for lower electronic states with collinear spins, which doesn't try every magnetic order. There is no spin–orbit, zero-point or thermal term, and no vibrations were calculated. The free atom is in each method's lowest state, which needn't be the real atom's.", "search": "The learned potentials PET-MAD-S v1.6.0 and PET-OMat-S v1.0.0 (with D3) and a third one relaxed 370 random, grown and altered starts, and any that split or came within 4.3 Å of its periodic image was dropped. r²SCAN+rVV10 at 450 eV on a 1×1 k-mesh shifted off Γ began to relax 8 of their low structures, and went on with 4, of which 3 had the full settings. A potential also chose some of the relaxations' steps, but every structure here ends on DFT's own forces (at most 0.06 eV/Å, or 0.08 in the other relaxed methods). In PBEsol the lone adatom is a lower one, at another site or spin than the one that is printed, from a separate search for its diffusion in the same cell. The clusters had no such search, so that is left out of the agreement on the binding's sign.", "definitions": "A cluster is heaped if an atom sits on top of others, or stands over 1.2 Å above one and clearly further from the slab, so an upright one counts. Any other is called flat, and can be tilted, puckered or even three-dimensional. Either may be a saddle. One under which a bond of the slab has parted counts apart, as reacted. Reactions, alloying and defects weren't searched for. But for their difference, the energies are of the lower of flat and heaped, and a positive binding is a gain.", "known_errors": "This method missed our own marks against measurements. In r²SCAN+rVV10, dimers' binding on metals had a median error of 47% (0.09 eV; always guessing the measured median gives 34%), too strong in 6 of 14, with the right sign in 10 of 11 changes over 0.1 eV. Lone atoms' binding, nearly all on metals, had a median error of 26% (0.53 eV; always guessing the measured median gives 15%), too strong in 21 of 26, with the right sign in 48 of 62 changes over 0.1 eV. Whether the flat cluster of six is the lower gave the observed wetting in 50 of 59 pairs, and wrongly said 'wets' in 9 and 'does not wet' in 0, while guessing that metals alone are wetted gets 50. No nitride, silica or passivated face was among these. A search of twice the effort from another seed, on 25 random pairs of this sort, ended over 0.1 eV lower for 8 of 129 structures and as much higher for 1 (by at most 1.2 eV, or 11% of that one's binding against free atoms). It found 6 forms that the first hadn't, and missed 3. With a denser mesh (and a metal one layer thicker) or a wider sheet, the binding per atom of 12 clusters of four against free atoms moved by at most 0.09 eV (2%). Heaped less flat moved by at most 0.11 eV (10% of its mean size), but for one case whose new search missed the lowest heap, by 2.0 eV.", "doubts": ["Some of these results are doubtful; see the notes after them."], "energies_eV": {"heaped less flat, for the whole cluster (positive if flat is lower)": {"r²SCAN+rVV10": 0.34, "PBEsol": 0.2, "rev-vdW-DF2": 0.21}, "binding per atom, against lone adatoms": {"r²SCAN+rVV10": 1.15, "PBEsol": 1.26, "rev-vdW-DF2": 1.18}, "binding of the last atom, against a lone adatom": {"r²SCAN+rVV10": 1.89, "PBEsol": 1.98, "rev-vdW-DF2": 1.81}, "binding per atom, against free atoms": {"r²SCAN+rVV10": 2.35, "PBEsol": 2.53, "rev-vdW-DF2": 2.36}}, "agreement_on_the_sign": {"heaped less flat, for the whole cluster (positive if flat is lower)": "all 3 methods agree", "binding per atom, against lone adatoms": "all 2 methods agree"}, "structures_in_r²SCAN+rVV10": {"surface_cell_ang": [[14.16, 0.0], [7.08, 12.26]], "flat": {"shape": "planar", "raised_atoms": 0, "distances_between_neighbours_ang": [3.0, 3.0, 3.0], "each_atom's_nearest_in_the_slab_ang": ["Te 2.88", "Te 2.88", "Te 2.88"], "heights_over_the_clean_slab's_highest_atom_but_H_ang": [2.78, 2.78, 2.78], "largest_move_of_a_slab_atom_but_H_ang": 0.09, "bader_charge_e": 0.17, "atoms'_Hirshfeld_moments_muB": [0.0, 0.0, 0.0], "moment_of_the_cell_muB": 0.0, "highest_filled_and_lowest_empty_level_on_the_mesh_from_the_vacuum_eV": [-4.72, -4.04], "binding_within_the_cluster_lifted_off_and_frozen_eV": 5.45, "binding_of_that_frozen_cluster_to_the_slab_eV": 1.61, "distance_to_its_periodic_image_ang": 11.2, "atoms_from_its_middle_ang": ["Sn 1.50 0.87 0.00", "Sn -1.50 0.87 0.00", "Sn 0.00 -1.73 0.00"], "nearest_slab_atoms_ang": ["Te 1.74 1.01 -2.86", "Te 0.00 -2.01 -2.86", "Te -1.74 1.01 -2.86"]}, "heaped": {"shape": "planar", "raised_atoms": 1, "distances_between_neighbours_ang": [2.73, 2.75, 3.16], "each_atom's_nearest_in_the_slab_ang": ["Te 3.07", "Te 3.20, Te 3.50, Te 3.51", "Te 4.94"], "heights_over_the_clean_slab's_highest_atom_but_H_ang": [2.75, 2.7, 4.96], "largest_move_of_a_slab_atom_but_H_ang": 0.05, "bader_charge_e": 0.17, "atoms'_Hirshfeld_moments_muB": [0.0, 0.0, 0.0], "moment_of_the_cell_muB": 0.0, "highest_filled_and_lowest_empty_level_on_the_mesh_from_the_vacuum_eV": [-4.82, -3.88], "binding_within_the_cluster_lifted_off_and_frozen_eV": 5.52, "binding_of_that_frozen_cluster_to_the_slab_eV": 1.2, "distance_to_its_periodic_image_ang": 11.5, "atoms_from_its_middle_ang": ["Sn 1.39 -0.80 -0.72", "Sn -1.35 0.78 -0.77", "Sn -0.03 0.01 1.49"], "nearest_slab_atoms_ang": ["Te 0.16 -0.10 -3.45", "Te -1.59 3.00 -3.47", "Te -3.40 -0.13 -3.47"]}}, "lone_adatom": {"binding_against_the_free_atom_eV": {"r²SCAN+rVV10": 1.2, "PBEsol": 1.27, "rev-vdW-DF2": 1.18}, "in_r²SCAN+rVV10": {"each_atom's_nearest_in_the_slab_ang": ["Te 2.83"], "heights_over_the_clean_slab's_highest_atom_but_H_ang": [2.74], "largest_move_of_a_slab_atom_but_H_ang": 0.09, "bader_charge_e": 0.14, "atoms'_Hirshfeld_moments_muB": [1.4], "moment_of_the_cell_muB": 2.0, "highest_filled_and_lowest_empty_level_on_the_mesh_from_the_vacuum_eV": [-4.57, -3.8]}}, "free_atom's_unpaired_electrons": {"r²SCAN+rVV10": 2.0, "PBEsol": 2.0, "rev-vdW-DF2": 2.0, "HSE06+D3(BJ)": 2.0}, "clean_slab_in_r²SCAN+rVV10": {"band_edges_from_the_vacuum_on_a_3x3_mesh_through_Gamma_eV": [-5.07, -3.9]}, "other_runs": "Those of the lone adatom, the clean slab and the other references are in this pair's record of two atoms, and each smaller cluster's in its own.", "notes_on_the_results": {"doubts": ["The program questioned the state or energy of the free atom in PBEsol (fractionally_occupied_shell) and the free atom in rev-vdW-DF2 (fractionally_occupied_shell)."]}, "run_times": ["relaxations with a learned potential, and not DFT, 4 runs (51 atoms): 1 to 11 s each on one shared H100.", "search for a cluster's structures on the learned potential PET-MAD-S v1.6.0 (51 atoms): 232 s on 8 vCPUs (AMD EPYC).", "search for a cluster's structures on the learned potential PET-OMat-S v1.0.0 (51 atoms): 308 s on 8 vCPUs (AMD EPYC).", "r²SCAN+rVV10 points of a first look at a cluster, in the DFT code, 5 runs (51 atoms): 12 to 18 s each on one H100.", "r²SCAN+rVV10 points of a first look at a cluster (first steps chosen on PET-OMat-S v1.0.0, corrected to them), in the DFT code, 2 runs (51 atoms): 17 to 20 s each on one H100.", "r²SCAN+rVV10 points of a first look at a cluster (first steps chosen on PET-MAD-S v1.6.0, corrected to them), in the DFT code (51 atoms): 18 s on one H100.", "r²SCAN+rVV10 points that relax a cluster (first steps chosen on PET-OMat-S v1.0.0, corrected to them), in the DFT code (51 atoms): 31 s on one H100.", "r²SCAN+rVV10 points that relax a cluster, with the search for lower states (first steps chosen on PET-OMat-S v1.0.0, corrected to them), in the DFT code, 2 runs (51 atoms): 31 to 65 s each on one H100.", "r²SCAN+rVV10 points that relax a cluster, with the search for lower states (first steps chosen on PET-MAD-S v1.6.0, corrected to them), in the DFT code (51 atoms): 47 s on one H100.", "PBEsol points that relax a cluster, with the search for lower states (first steps chosen on PET-OMat-S v1.0.0, corrected to them), in the DFT code (51 atoms): 30 s on one H100.", "rev-vdW-DF2 points that relax a cluster, with the search for lower states (first steps chosen on PET-OMat-S v1.0.0, corrected to them), in the DFT code (51 atoms): 23 s on one H100.", "r²SCAN+rVV10 single points of a cluster lifted off its slab, with the search for lower states, in the DFT code, 2 runs (3 atoms): 9 to 10 s each on one H100.", "PBEsol points that relax a cluster, with the search for lower states (first steps chosen on PET-MAD-S v1.6.0, corrected to them), in the DFT code (51 atoms): 24 s on one H100.", "rev-vdW-DF2 points that relax a cluster, with the search for lower states (first steps chosen on PET-MAD-S v1.6.0, corrected to them), in the DFT code (51 atoms): 23 s on one H100."]}